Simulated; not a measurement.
{"formula": "La8RuIn3", "space_group": "P6_3mc", "property": "Bader charges", "method": {"name": "r²SCAN, with Bader's analysis of the density", "program": "our DFT code", "known_error": "In our tests on over 100 crystals, our DFT code's and VASP's mean charges of an element differed by 0.01 e in the median, and by about 0.3 e at most, in perchlorates, where our DFT code's match a calculation with all the electrons."}, "notes": ["Sites are numbered by element in the order of the structure's list, and are given only where an element's atoms differ by 0.05 e or more.", "A Bader charge is not an oxidation state: in a salt it's usually smaller, and in an alloy it also counts how the atoms share the space.", "Our own script averages the atoms' charges, and gives any maximum of the density on a bond between two like atoms of a non-metal or metalloid to those atoms.", "Electrons between the atoms, as in an electride, count as an atom's unless the density has a maximum there."], "structure": {"cell": {"a": 11.081, "c": 7.218}, "sites": [["La", "2a", 0, 0, 0], ["La", "2b", "1/3", "2/3", 0.1043], ["La", "6c", 0.1745, 0.8255, 0.7846], ["La", "6c", 0.4612, 0.5388, 0.5058], ["Ru", "2b", "1/3", "2/3", 0.7192], ["In", "6c", 0.164, 0.836, 0.2541]], "relaxed_in": "r²SCAN", "starting_structure": "a guess, made by putting other elements into another crystal's structure, and relaxing or resizing it with learned potentials"}, "values": {"mean_charges_e": {"La": 0.96, "Ru": -2.16, "In": -1.84}, "charges_of_unlike_sites_e": {"La1": 0.99, "La2": 0.98, "La3": 0.98, "La4": 0.92}, "mean_basin_volumes_Å3": {"La": 28.1, "Ru": 32.7, "In": 42.0}}, "ground_state": {"method": "r²SCAN", "program": "our DFT code", "energy_above_hull_meV_per_atom": 0, "magnetic_order": "none"}, "run_times": {"this_property": ["Our DFT code, r²SCAN single point with Bader charges (24 atoms, 175 k-points): 52 s on 16 vCPUs (Intel Xeon)."]}}